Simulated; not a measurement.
{"formula": "Fr2LaInBr6", "space_group": "Fm-3m", "property": "effective masses", "method": {"name": "r²SCAN+rVV10 without spin–orbit coupling or phonons, as the bare bands' conductivity masses, averaged over each edge's carriers at 300 K", "program": "The DFT code and BoltzTraP2 26.3.1", "known_error": "We have no test on bands as narrow as its electrons', whose masses depend strongly on the functional, and whose real carriers often hop as small polarons, while in our tests the holes' masses of nine semiconductors were 13% off HSE06's."}, "notes": ["The distance to the next band is the least at one k-point, among the states within 0.1 eV of the edge.", "A density-of-states mass gives the effective density of states at 300 K, and can lie under the conductivity mass where a band isn't parabolic.", "Values are capped at 50 mₑ. A heavier mass is only rough, and the interpolation's noise can make it far too light.", "The remaining notes are on the crystal's structure and ground state.", "Nearly all the compounds of Fr from which the hull is built are copies of like elements' compounds, so a missing competing phase is likelier than usual.", "The gap of a halide in r²SCAN+rVV10 is typically 25 to 35% too narrow, by our tests."], "values": {"electron_mass_mₑ": "over 50", "electron_density_of_states_mass_mₑ": 24, "effective_density_of_conduction_states_at_300_K_per_cm3": 3e+21, "conduction_bottom_at": "Γ", "distance_to_the_next_conduction_band_eV": 0.01, "hole_mass_mₑ": 0.54, "hole_density_of_states_mass_mₑ": 1.3, "effective_density_of_valence_states_at_300_K_per_cm3": 3.6e+19, "valence_top_at": "L", "distance_to_the_next_valence_band_eV": 2.07}, "structure": {"cell": {"a": 12.003}, "sites": [["Fr", "8c", 0.25, 0.25, 0.25], ["La", "4a", 0, 0, 0], ["In", "4b", 0.5, 0.5, 0.5], ["Br", "24e", 0.2421, 0, 0]], "relaxed_in": "r²SCAN+rVV10", "starting_structure": "a guess, made by putting other elements into a known structure and scaling its cell"}, "ground_state": {"method": "r²SCAN+rVV10", "program": "dft", "energy_above_hull_meV_per_atom": 63, "magnetic_order": "none"}, "notes_on_the_results": {"notes": ["Electrons, whose edge lies at Γ: 65 mₑ in all directions. Their density-of-states mass, with all bands and valleys, is 24.3 mₑ. At the edge's own wavevector, the next band lies 0.06 eV higher. Among the states within 0.1 eV of the edge, that vertical distance falls to about 0.01 eV."]}, "run_times": {"this_property": ["r²SCAN+rVV10 single point with band energies, 2 runs (10 atoms, 3×3×3 k-mesh): 36 s (bands at 3 k-points) and 39 s (bands at 10 k-points) on 4 vCPUs (Intel Xeon).", "r²SCAN+rVV10 single point with band energies, 4 runs (10 atoms, 3×3×3 k-mesh): from 23 s (bands at 69 k-points) to 94 s (bands at 320 k-points) on 16 vCPUs (Intel Xeon), summing to 3.5 min.", "BoltzTraP2, band interpolation and Boltzmann transport (10 atoms, 12 bands, 150 irreducible k-points): 10 s on 4 vCPUs (Intel Xeon).", "Together these used 62 vCPU-minutes."]}}